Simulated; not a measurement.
{"material": "Pm-3m CsPbBr₃(100) on I4/mmm Cs₂HgO₂(001)", "family": "junctions of semiconductors and insulators", "design": {"substrate": "Cs2HgO2", "film": "CsPbBr3 Pm-3m", "fit": 1}, "method": "One abrupt interface between two stoichiometric slabs in vacuum, at 0 K, with the film strained to the substrate. Indices are on the axes of each space group's standard setting. Each crystal was relaxed beforehand in r²SCAN+rVV10 in VASP. The learned potential PET-MAD ranked its faces and endings, and with D3 chose the arrangement, and but for magnetic metals and some other magnets set the film's thinning and inner displacements and each slab's far face, which DFT holds as they are. r²SCAN+rVV10 in our DFT code (PAW, 480 eV, dipole correction) relaxed up to 6 Å on each side of the interface, and the same atoms of each slab alone, for up to three pairs of endings. The values are those of the pair with the highest work of separation less the cost of its two cuts, which is the potential's less what the bare slabs gain in DFT. Band edges are those of the unstrained bulk crystals in HSE06, plus any spin–orbit shift, lined up by the atoms' potentials in each slab's middle, and followed to the interface along any field there. The spin–orbit shifts of CsPbBr₃ are HSE06's own, on that build. They're how far the whole zone's edges move, against the mean potential, when the coupling is turned on. The spin–orbit shifts of Cs₂HgO₂ are from r²SCAN in VASP.", "check_against_measurements": {"summary": "The valence offsets were compared with published measurements on 103 pairs, whatever face was measured, and the conduction offsets on 40, many of them derived from measured gaps. They were 0.91 and 0.93 eV off (root mean square). Half of the valence offsets were within 0.38 eV, but 19 missed by over 1 eV, and the worst by 3.9 eV. Sorted afterwards, those with a face that is said to be made neutral by a partly filled plane, or with a warning of a field, did no better than predicting no change, and those with a gap of over 6 eV were about 1.2 eV off. The work and the dipole are unchecked. About a fifth of the library was added after this comparison: most of its magnets, ordered alloys and semimetals, every crystal of over 24 atoms, and those with Pr, Nd or a noble gas.", "properties": {"valence offset": {"bar": "missed, with a mean error in a change of 0.92 eV, against a bar of 0.35 and 1.76 for predicting no change", "least_change_taken_as_resolved": "0.95 eV"}, "conduction offset": {"bar": "missed, with a mean error in a change of 0.70 eV, against a bar of 0.35 and 1.42 for predicting no change", "least_change_taken_as_resolved": "0.95 eV"}}}, "known_limit": "Our DFT code often warns that a k-mesh, which is shifted off Γ, lacks the crystal's symmetry. For 107 bulk crystals with that warning, the HSE06 gaps were within 0.1 eV of VASP's. Its effect on the slabs is untested.", "warnings": ["Nothing tests how far the two crystals would react in time, or whether this interface could be grown. Other faces, endings or oxygen contents can give very different values."], "caution": "Some of these results are doubtful; see the notes after them.", "substrate": {"formula": "Cs2HgO2", "space_group": "I4/mmm", "lattice_lengths_A": [4.358, 4.358, 14.579], "face": "(001)", "cells_in_the_ending": 1, "outer_planes_before_relaxing": "Cs, O at 0.4 Å, Hg at 2.4 Å", "on_the_relaxed_bare_face": "each element's outermost atom lies at a depth of 0.0 Å for Cs, 0.5 Å for O and 2.5 Å for Hg", "hse06_gap_eV": 3.41, "r2scan_rvv10_gap_without_spin_orbit_coupling_eV": 2.44, "spin_orbit_coupling_included": true, "bare_ionisation_energy_eV": 3.5, "bare_electron_affinity_eV": 0.09}, "film": {"formula": "CsPbBr3", "space_group": "Pm-3m", "lattice_lengths_A": [5.88, 5.88, 5.88], "face": "(100)", "cells_in_the_ending": 1, "outer_planes_before_relaxing": "PbBr₂, CsBr at 2.9 Å", "on_the_relaxed_bare_face": "each element's outermost atom lies at a depth of 0.0 Å for Pb, 0.4 Å for Br and 2.7 Å for Cs", "note": "The lattice lengths are the unstrained crystal's, and the bare levels the strained film's.", "hse06_gap_eV": 0.8, "r2scan_rvv10_gap_without_spin_orbit_coupling_eV": 1.89, "spin_orbit_coupling_included": true, "bare_ionisation_energy_eV": 4.87, "bare_electron_affinity_eV": 4.07}, "fit": "1 cell of CsPbBr₃(100) on 2 of Cs₂HgO₂(001), with [001] along [1-10], in 38.0 Å² and 50 atoms; the film is strained by +4.8% and +4.8% in the plane and −1.4% along its normal", "values": {"valence_offset_eV": 1.66, "conduction_offset_eV": -0.95, "work_of_separation_J_per_m2": 0.38, "shortest_distance_across_A": 2.54, "interface_dipole_eV": 3.03, "alignment": "straddling (type I), with the lower conduction edge in CsPbBr₃ and the higher valence edge in CsPbBr₃"}, "standard_errors": {}, "definitions": {"valence_offset_eV": "The film's valence edge less the substrate's.", "conduction_offset_eV": "The film's conduction edge less the substrate's.", "work_of_separation_J_per_m2": "The energy to part the interface into two relaxed slabs, with the film still strained.", "shortest_distance_across_A": "The shortest distance between an atom of the substrate and one of the film.", "interface_dipole_eV": "How far joining raises the film's levels against the substrate's, from where a common vacuum level puts them."}, "search": ["the learned potential PET-MAD, with D3's dispersion, relaxed 32 placings of 2 pairs of endings, and has a work of separation of 0.34 J/m² for this one", "Cs₂HgO₂ ends, before relaxing and in one cell of its face, in Cs, O at 0.4 Å, Hg at 2.4 Å", "CsPbBr₃ ends, before relaxing and in one cell of its face, in PbBr₂, CsBr at 2.9 Å"], "other_endings": ["in the same DFT with CsPbBr₃ ending in CsBr, PbBr₂ at 2.9 Å, which ranks 0.12 J/m² behind: valence offset +0.21 eV, conduction offset −2.40 eV, dipole +1.38 eV and work of separation 0.26 J/m², with a bare ionisation energy of 4.68 eV for CsPbBr₃ and Cs–O nearest across (its joined cell's furthest atom, of Cs, moved 0.46 Å; less sure, for a field in a slab)"], "bonding": "shortest distance across 2.54 Å (Pb–O, the film's atom first); contacts within 1.17 times their covalent radii and 0.7 Å of both atoms' shortest: Br–Cs 5.3 per nm² at 3.40–3.41 Å", "structure": {"cell_A": [[4.358, 4.358, 0.0], [-4.358, 4.358, 0.0], [0.0, 0.0, 56.0]], "symbols": "Cs O Hg O Cs Cs O Hg O Cs Cs O Hg O Cs Cs O Hg O Cs Cs O Hg O Cs Cs O Hg O Cs Cs Br Pb Br Br Cs Br Pb Br Br Cs Br Pb Br Br Cs Br Pb Br Br", "substrate_atoms": 30, "positions_from_the_learned_potential_A": [[2.18, 2.18, 6.87], [0.01, 0.01, 7.42], [0.0, 0.0, 9.39], [0.0, 0.0, 11.36], [2.18, 2.18, 11.77], [0.0, 0.0, 14.27], [2.18, 2.18, 14.68], [2.18, 2.18, 16.66], [2.18, 2.18, 18.65], [4.36, 4.36, 19.06], [2.18, 2.18, 21.56], [-4.32, 4.37, 21.83], [4.23, 4.34, 23.79], [4.07, 4.31, 25.72], [-2.28, 6.32, 26.22], [-2.17, 2.18, 6.87], [0.01, 4.37, 7.42], [0.0, 4.36, 9.39], [0.0, 4.36, 11.36], [2.18, 6.54, 11.77], [0.0, 4.36, 14.27], [2.18, 6.54, 14.68], [-2.18, 2.18, 16.66], [-2.18, 2.18, 18.65], [-0.0, 4.36, 19.06], [-2.18, 2.18, 21.56], [0.06, 4.36, 22.3], [0.1, 4.35, 24.26], [0.09, 4.35, 26.27], [-2.26, 2.34, 26.2], [-3.28, 4.34, 48.42], [1.04, 4.34, 49.13], [1.06, 4.35, 46.28], [-1.12, 6.51, 46.14], [-1.12, 2.16, 46.13], [-3.29, 4.33, 43.22], [1.07, 4.33, 43.22], [1.07, 4.33, 40.32], [-1.11, 6.51, 40.32], [-1.11, 2.15, 40.32], [-3.29, 4.33, 37.42], [1.07, 4.33, 37.42], [1.07, 4.33, 34.52], [-1.11, 6.51, 34.52], [-1.11, 2.15, 34.52], [-3.46, 4.31, 31.87], [1.33, 4.36, 31.63], [0.65, 4.35, 28.65], [-1.08, 6.42, 29.41], [-1.05, 2.24, 29.39]], "relaxed_positions_A": [[2.18, 2.18, 6.87], [0.01, 0.01, 7.42], [0.0, 0.0, 9.39], [0.0, 0.0, 11.36], [2.18, 2.18, 11.77], [0.0, 0.0, 14.27], [2.18, 2.18, 14.68], [2.18, 2.18, 16.66], [2.18, 2.18, 18.65], [4.36, 4.36, 19.06], [2.18, 2.18, 21.56], [-4.34, 4.36, 21.79], [4.23, 4.35, 23.75], [4.09, 4.33, 25.69], [-2.27, 6.34, 26.22], [-2.17, 2.18, 6.87], [0.01, 4.37, 7.42], [0.0, 4.36, 9.39], [0.0, 4.36, 11.36], [2.18, 6.54, 11.77], [0.0, 4.36, 14.27], [2.18, 6.54, 14.68], [-2.18, 2.18, 16.66], [-2.18, 2.18, 18.65], [0.0, 4.36, 19.06], [-2.18, 2.18, 21.56], [0.06, 4.36, 22.25], [0.09, 4.35, 24.21], [0.09, 4.35, 26.21], [-2.26, 2.34, 26.21], [-3.29, 4.34, 48.38], [1.04, 4.34, 49.1], [1.06, 4.35, 46.24], [-1.12, 6.51, 46.1], [-1.13, 2.16, 46.1], [-3.3, 4.33, 43.18], [1.06, 4.33, 43.18], [1.06, 4.33, 40.29], [-1.12, 6.51, 40.29], [-1.12, 2.16, 40.29], [-3.3, 4.33, 37.39], [1.06, 4.33, 37.39], [1.06, 4.33, 34.49], [-1.12, 6.51, 34.49], [-1.12, 2.16, 34.49], [-3.42, 4.32, 31.89], [1.33, 4.36, 31.59], [0.66, 4.35, 28.69], [-1.08, 6.43, 29.41], [-1.06, 2.25, 29.4]], "largest_force_eV_per_A": 0.013}, "notes_on_the_results": {"warnings": ["The slab of CsPbBr₃ carries a field, by which its levels are put 0.26 eV higher at the interface than in its middle. The values are less sure for that.", "In the slab of CsPbBr₃, the elements' potentials have shifted from the bulk's by amounts that differ by 0.40 eV, and their mean places its edges.", "The comparison with measurements had no search of the whole zone, and took every spin–orbit shift from r²SCAN, so it doesn't test how the edges of CsPbBr₃ are found here."]}, "run_times": ["structure search with the learned potential PET-MAD and D3 (50 atoms): 81 s on 16 vCPUs (AMD EPYC).", "r²SCAN+rVV10 potentials and edges of a bulk crystal in our DFT code, 2 runs (5 atoms): 4 to 7 s each on 16 vCPUs (AMD EPYC).", "HSE06 band edges of a bulk crystal in our DFT code, 2 runs (5 atoms): 9 to 11 s each on 16 vCPUs (AMD EPYC).", "r²SCAN+rVV10 relaxation of a slab in our DFT code, 5 runs (20 to 50 atoms): 34 to 184 s each on 16 vCPUs (AMD EPYC, Intel Xeon).", "r²SCAN+rVV10 single point of a slab in our DFT code, 5 runs (20 to 50 atoms): 9 to 38 s each on 16 vCPUs (AMD EPYC).", "HSE06 band edges of Cs₂HgO₂, at listed points and over the zone, in our DFT code (5 atoms): 11 s on 16 vCPUs (AMD EPYC).", "HSE06 band edges of CsPbBr₃, at listed points and over the zone, in our DFT code (5 atoms): 12 s on 16 vCPUs (Intel Xeon).", "HSE06 band edges of CsPbBr₃ over the zone, without and with spin–orbit coupling, each started from r²SCAN, in our DFT code (5 atoms): 129 s on 16 vCPUs (Intel Xeon)."]}